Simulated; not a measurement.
{"series": "Paramagnetic pairs with C on a site of B in bulk hexagonal BN, at the charge +1", "what_changes": "its partner (a small v is a vacancy)", "about": "These values are gathered from the members' own records, and the series may have further members that aren't given here. A pair of members is compared in the methods that have both. The methods disagree on it if two put it in opposite orders, each by more than any stated margin, and it's otherwise too close to tell if one is within that margin. Signs are counted likewise. A percentage is null where the mean size is within the margin. Agreement between methods doesn't show that they're right.", "quantities": [{"quantity": "the principal hyperfine coupling of ¹¹B, for the shell and along the axis where it's largest in HSE06, in MHz", "methods_and_checks": ["These are calculated by DFT in VASP, in HSE06, a dielectric-dependent PBE0, r²SCAN and PBEsol, all at HSE06's static structure, with no spin–orbit coupling. Even in the hybrids, a small isotropic part can be off by tens of per cent or more for that reason, as each record's tests on radicals show. Each cell has one k-point. For the same spin density a coupling goes as 1/S. Against measured couplings, HSE06's median error in size was 7% for nuclei other than transition-metal guests' own, which passed our check, and 39% for those, which missed it: d³ and d⁵ ions were too small, and the d⁷ and d⁸ ions of Co, Ni and Cu too large."], "members": [{"member": "C_B, S = 1/2", "HSE06": -4.91, "DD-PBE0": -4.93, "r²SCAN": -5.09, "PBEsol": -4.41}, {"member": "C_N, S = 1/2", "HSE06": -21.1, "DD-PBE0": -21.4, "r²SCAN": -21.6, "PBEsol": -14.2}, {"member": "H_i, S = 1/2", "note": "never the lowest charge", "HSE06": -7.77, "DD-PBE0": -7.85, "r²SCAN": -8.23, "PBEsol": -5.56}, {"member": "Mg_B, S = 1/2", "HSE06": -21.0, "DD-PBE0": -21.4, "r²SCAN": -23.2, "PBEsol": -14.4}, {"member": "Si_B, S = 1/2", "HSE06": -3.57, "DD-PBE0": -3.57, "r²SCAN": -3.59, "PBEsol": -3.32}, {"member": "v_N, S = 1/2", "HSE06": 127.0, "DD-PBE0": 127.0, "r²SCAN": 137.0, "PBEsol": 132.0}], "agreement": {"margin": 1.0, "all methods": {"on_each_member's_sign": {"agree": 6, "disagree": 0}, "on_each_pair's_order": {"agree": 14, "disagree": 0, "too_close_to_tell": 1}}, "DD-PBE0 against HSE06": {"on_each_member's_sign": {"agree": 6, "disagree": 0}, "on_each_pair's_order": {"agree": 14, "disagree": 0, "too_close_to_tell": 1}, "mean_difference": -0.133, "mean_absolute_difference_as_percent_of_the_mean_size": 0.4, "mean_absolute_difference_in_changes_between_members_as_percent_of_their_mean_size": 0.4}, "r²SCAN against HSE06": {"on_each_member's_sign": {"agree": 6, "disagree": 0}, "on_each_pair's_order": {"agree": 14, "disagree": 0, "too_close_to_tell": 1}, "mean_difference": 1.11, "mean_absolute_difference_as_percent_of_the_mean_size": 7.2, "mean_absolute_difference_in_changes_between_members_as_percent_of_their_mean_size": 7.9}, "PBEsol against HSE06": {"on_each_member's_sign": {"agree": 6, "disagree": 0}, "on_each_pair's_order": {"agree": 14, "disagree": 0, "too_close_to_tell": 1}, "mean_difference": 3.58, "mean_absolute_difference_as_percent_of_the_mean_size": 11.6, "mean_absolute_difference_in_changes_between_members_as_percent_of_their_mean_size": 6.8}}}, {"quantity": "the principal hyperfine coupling of ¹⁴N, for the shell and along the axis where it's largest in HSE06, in MHz", "methods_and_checks": ["These are calculated by DFT in VASP, in HSE06, a dielectric-dependent PBE0, r²SCAN and PBEsol, all at HSE06's static structure, with no spin–orbit coupling. Even in the hybrids, a small isotropic part can be off by tens of per cent or more for that reason, as each record's tests on radicals show. Each cell has one k-point. For the same spin density a coupling goes as 1/S. Against measured couplings, HSE06's median error in size was 7% for nuclei other than transition-metal guests' own, which passed our check, and 39% for those, which missed it: d³ and d⁵ ions were too small, and the d⁷ and d⁸ ions of Co, Ni and Cu too large."], "members": [{"member": "C_B, S = 1/2", "HSE06": -19.6, "DD-PBE0": -20.1, "r²SCAN": -17.2, "PBEsol": -10.6}, {"member": "C_N, S = 1/2", "HSE06": 10.8, "DD-PBE0": 10.9, "r²SCAN": 11.7, "PBEsol": 7.47}, {"member": "H_i, S = 1/2", "note": "never the lowest charge", "HSE06": 28.5, "DD-PBE0": 28.7, "r²SCAN": 30.4, "PBEsol": 21.9}, {"member": "Mg_B, S = 1/2", "HSE06": 104.0, "DD-PBE0": 105.0, "r²SCAN": 108.0, "PBEsol": 75.7}, {"member": "Si_B, S = 1/2", "HSE06": 29.7, "DD-PBE0": 29.8, "r²SCAN": 30.9, "PBEsol": 28.0}, {"member": "v_N, S = 1/2", "HSE06": 17.8, "DD-PBE0": 17.8, "r²SCAN": 19.1, "PBEsol": 17.9}], "agreement": {"margin": 1.0, "all methods": {"on_each_member's_sign": {"agree": 6, "disagree": 0}, "on_each_pair's_order": {"agree": 14, "disagree": 0, "too_close_to_tell": 1}}, "DD-PBE0 against HSE06": {"on_each_member's_sign": {"agree": 6, "disagree": 0}, "on_each_pair's_order": {"agree": 15, "disagree": 0}, "mean_difference": 0.15, "mean_absolute_difference_as_percent_of_the_mean_size": 0.9, "mean_absolute_difference_in_changes_between_members_as_percent_of_their_mean_size": 1.2}, "r²SCAN against HSE06": {"on_each_member's_sign": {"agree": 6, "disagree": 0}, "on_each_pair's_order": {"agree": 14, "disagree": 0, "too_close_to_tell": 1}, "mean_difference": 1.95, "mean_absolute_difference_as_percent_of_the_mean_size": 5.6, "mean_absolute_difference_in_changes_between_members_as_percent_of_their_mean_size": 2.9}, "PBEsol against HSE06": {"on_each_member's_sign": {"agree": 6, "disagree": 0}, "on_each_pair's_order": {"agree": 15, "disagree": 0}, "mean_difference": -5.14, "mean_absolute_difference_as_percent_of_the_mean_size": 23.3, "mean_absolute_difference_in_changes_between_members_as_percent_of_their_mean_size": 30.4}}}]}